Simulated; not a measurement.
{"formula": "SrB2O4", "space_group": "P2_1/c", "property": "effective masses", "method": {"name": "r²SCAN without spin–orbit coupling or phonons, as the bare bands' conductivity masses, averaged over each edge's carriers at 300 K", "program": "The DFT code and BoltzTraP2 26.3.1", "known_error": "We have no test on bands as narrow as its holes', whose masses depend strongly on the functional, and whose real carriers often hop as small polarons, while in our tests the electrons' masses of 12 semiconductors were 8% off HSE06's."}, "notes": ["A carrier's mass is the harmonic mean over directions.", "The distance to the next band is the least at one k-point, among the states within 0.1 eV of the edge.", "Coordinates of k are in the reciprocal axes of the conventional cell.", "The remaining notes are on the crystal's structure and ground state.", "The gap in r²SCAN is typically 20 to 30% too narrow, by our tests."], "structure": {"cell": {"a": 5.369, "b": 11.353, "c": 4.893, "beta": 108.97}, "sites": [["Sr", "4e", 0.1872, 0.1037, 0.3277], ["B", "4e", 0.2711, 0.7289, 0.8001], ["B", "4e", 0.4623, 0.5846, 0.5508], ["O", "4e", 0.1106, 0.7377, 0.9951], ["O", "4e", 0.2908, 0.0108, 0.8607], ["O", "4e", 0.3668, 0.6084, 0.7917], ["O", "4e", 0.4983, 0.69, 0.4071]], "relaxed_in": "r²SCAN", "starting_structure": "a guess, made by putting other elements into another crystal's structure, and relaxing or resizing it with learned potentials"}, "values": {"electron_mass_mₑ": 0.87, "electron_masses_by_direction_mₑ": {"at 4° from [101]": 0.65, "along b": 1.0, "at 9° from [10−1]": 1.1}, "electron_density_of_states_mass_mₑ": 0.95, "effective_density_of_conduction_states_at_300_K_per_cm3": 2.3e+19, "conduction_bottom_at": "Γ", "distance_to_the_next_conduction_band_eV": 0.04, "hole_mass_mₑ": 8.4, "hole_masses_by_direction_mₑ": {"along [10−1]": 6.4, "along b": 9.2, "at 5° from [101]": 11}, "hole_density_of_states_mass_mₑ": 12, "effective_density_of_valence_states_at_300_K_per_cm3": 1.1e+21, "valence_top_at": "near k = (0.07, 0, −0.47)", "distance_to_the_next_valence_band_eV": 0.0}, "ground_state": {"method": "r²SCAN", "program": "dft", "energy_above_hull_meV_per_atom": 0, "magnetic_order": "none"}, "notes_on_the_results": {"notes": ["The valence band comes within 0.02 eV of its top at Γ too."]}, "run_times": {"this_property": ["r²SCAN single point with band energies, 6 runs (28 atoms, 40 k-points): from 11 s (bands at 50 k-points) to 44 s (bands at 320 k-points) on 16 vCPUs (AMD EPYC), summing to 2.1 min.", "r²SCAN single point with band energies (28 atoms, 40 k-points, bands at 1 k-point): 11 s on 4 vCPUs (AMD EPYC).", "BoltzTraP2, band interpolation and Boltzmann transport (28 atoms, 9 bands, 639 irreducible k-points): 31 s on 4 vCPUs (AMD EPYC).", "Together these used 37 vCPU-minutes."]}}